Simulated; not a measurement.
{"property": "ideal shear strength", "host": "TiO2", "host_structure": "rutile-type", "load": "shear on (0 1 0) along [0 0 1]", "series": ["Ideal strengths of rutile-type TiO2", "The ideal strength of rutile-type crystals in shear on (0 1 0) along [0 0 1]"], "definition": "The crystal's (0 1 0) planes, whose normal is z, are sheared evenly towards [0 0 1], which is x, with its atoms and the other five stresses relaxed. The ideal strength is the first peak of the true stress against the engineering strain, along a path that keeps the cell's periodicity and the symmetry that the load leaves. It is an upper bound for a crystal with no defects, and real ones usually fail far below it.", "method": "r²SCAN, PBEsol and RPBE each relaxed the crystal and followed its own path, in VASP 6.6.1 (a patched build), in a cell of 6 atoms with 432 k-points and Gaussian smearing of 0.07 eV. All values are from plane waves to 600 eV and the PAW datasets Ti_sv_GW and O_GW_new. Stresses were corrected for the basis's Pulay stress. An optimiser of ours relaxed whatever the load's symmetry leaves free, until what was left should change the stress by about 1% or 0.02 GPa, though a point, even the peak, can be some 6% high where the crystal is about to give way. The highest point was then nudged, within that symmetry, and relaxed again more tightly. A fall of under 2% or 0.03 GPa isn't counted as a peak. The peak is the highest calculated point, so its strain can be off by half a step, and its stress can be about 2% low. HSE06 is a single point at r²SCAN's peak, on 54 k-points. Its stress is the slope of its energy along that path, with r²SCAN's change to the finer mesh added, so it only estimates its own peak. The runs had no spin. r²SCAN's path was tested near its highest stress, and further back if it was unstable there. The test took the phonons by finite displacements (Phonopy), at the 6 wavevectors of a supercell of 36 atoms with 21 k-points, and long waves in every direction from the elastic constants under that stress. It misses instabilities at other wavevectors, and any that has healed by that strain. Wavevectors are in the conventional cell's reciprocal vectors. A long wave's stiffness isn't given where a phonon at Γ is imaginary. Gaps are those on the k-mesh. There is no spin–orbit coupling, zero-point motion or temperature.", "known_errors": "On the cases calculated so far, the main method missed its check against published measurements, most of them taken from abstracts or at second hand: a crystal's lowest limit in shear differed from the stress at an indenter's first pop-in by 38% (1.9 GPa) at the median of 22 crystals, and was the higher in 12, and the order was right in 83% of the pairs whose measurements differ by over 30%. In a sample of cases, a finer k-mesh with less smearing moved most peaks by under 1%, but several metals' by up to 7%. Where a curve pauses, the mesh can also decide whether that pause counts as the first peak, and so change the value severalfold. Single points in a second code, our DFT code, on the same structures gave most peak stresses within 2%, and all over 1 GPa within 6%. Where PBEsol's peak was estimated in the same way as HSE06's, as a test, it missed that functional's own by 1% at the median, but by over 10% in a few cases.", "peak_stress_GPa": {"r2SCAN": 29.5, "PBEsol": 27.8, "RPBE": 24.0, "HSE06": 30.1}, "agreement": "The methods span 6.1 GPa, or 22% of their mean size.", "strain_at_the_peak_percent": {"r2SCAN": 33.4, "PBEsol": 33.0, "RPBE": 31.5}, "how_the_path_ends": {"r2SCAN, PBEsol and RPBE": "The stress passes through a smooth peak."}, "earlier_instability": "In r²SCAN the path becomes unstable at about 2.3% strain and 2.95 GPa, which is 10% of its highest stress, by a soft phonon at Γ. Beyond that the crystal would leave this path. It may fail there, or turn into a less symmetric form that carries more, which wasn't followed.", "peak_stress_over_modulus_under_this_load_r2SCAN": 0.23, "unstrained_crystal": {"space_group": "P4_2/mnm (136)", "conventional_cell_to_which_the_indices_refer": {"r2SCAN": {"a_ang": 4.597, "c_ang": 2.953}, "PBEsol": {"a_ang": 4.592, "c_ang": 2.939}, "RPBE": {"a_ang": 4.687, "c_ang": 2.979}}, "modulus_under_this_load_from_the_elastic_constants_r2SCAN_GPa": 128, "the_same_from_a_parabola_through_the_path's_first_three_points_r2SCAN_GPa": 127, "structure_r2SCAN": {"cell_ang": [[0.0, 4.597, 0.0], [0.0, 0.0, 4.597], [2.953, 0.0, 0.0]], "atoms_ang": ["Ti 0.000 0.000 0.000", "Ti 1.476 2.298 2.298", "O 0.000 1.401 1.401", "O 0.000 3.196 3.196", "O 1.476 0.898 3.699", "O 1.476 3.699 0.898"]}}, "path_r2SCAN": {"columns": ["strain_percent", "stress_GPa", "energy_meV_per_atom", "volume_change_percent", "strain_along_z_percent", "the_Ti–O_bond_that_stretches_most_ang", "gap_eV"], "rows": ["0.0 | 0.0 | 0.0 | 0.0 | 0.0 | 1.981 | 2.21", "1.4 | 1.79 | 0.8 | 0.0 | 0.0 | 1.981 | 2.21", "3.5 | 4.47 | 5.1 | 0.0 | 0.1 | 1.982 | 2.2", "7.0 | 8.82 | 20.3 | 0.1 | 0.4 | 1.987 | 2.16", "10.5 | 13.0 | 45.3 | 0.3 | 0.7 | 1.995 | 2.11", "14.0 | 16.9 | 79.6 | 0.5 | 1.3 | 2.005 | 2.05", "17.5 | 20.5 | 122.7 | 0.7 | 1.9 | 2.019 | 2.0", "21.0 | 23.6 | 173.6 | 1.0 | 2.7 | 2.036 | 1.93", "24.5 | 26.3 | 231.5 | 1.3 | 3.5 | 2.056 | 1.84", "28.0 | 28.2 | 295.1 | 1.7 | 4.4 | 2.081 | 1.74", "31.5 | 29.4 | 363.5 | 2.2 | 5.1 | 2.115 | 1.66", "33.4 | 29.5 | 402.6 | 2.5 | 5.4 | 2.138 | 1.62", "35.0 | 29.3 | 434.4 | 2.8 | 5.6 | 2.159 | 1.54", "36.8 | 28.9 | 469.7 | 3.3 | 6.3 | 2.188 | 1.46", "38.5 | 27.8 | 504.5 | 3.9 | 6.8 | 2.222 | 1.37"]}, "tests_of_stability_r2SCAN": {"columns": ["strain_percent", "lowest_phonon", "stiffness_of_the_softest_long_wave_GPa"], "rows": ["1.4 | 1.50 THz at Γ | 45.9", "3.5 | 1.72i THz at Γ | –", "7.0 | 3.64i THz at Γ | –", "14.0 | 6.44i THz at Γ | –", "21.0 | 8.86i THz at Γ | –", "31.5 | 11.87i THz at Γ | –"]}, "path_PBEsol_strain_percent_and_stress_GPa": "0.0 0.0; 1.4 1.68; 3.5 4.18; 7.0 8.28; 10.5 12.2; 14.0 15.9; 17.5 19.3; 21.0 22.2; 24.5 24.7; 28.0 26.6; 31.5 27.7; 33.0 27.8; 35.0 27.7; 38.5 25.8", "path_RPBE_strain_percent_and_stress_GPa": "0.0 0.0; 1.4 1.56; 3.5 3.86; 7.0 7.61; 10.5 11.2; 14.0 14.6; 17.5 17.6; 21.0 20.2; 24.5 22.3; 28.0 23.7; 31.5 24.0; 33.2 23.6; 35.0 22.7", "at_the_highest_stress_r2SCAN": {"space_group": "P2_1/c (14)", "stresses_xx_yy_zz_yz_xz_xy_GPa_tension_positive": [0.01, 0.01, 0.02, 0.0, 29.5, 0.0], "bonds_in_the_cell_with_their_lengths_unstrained_and_here_ang": ["4 Ti–O: 1.98 to 2.14", "4 Ti–O: 1.95 to 2.03", "4 Ti–O: 1.95 to 1.84"], "structure": {"cell_ang": [[0.0, 4.674, 0.0], [1.537, 0.0, 4.845], [2.825, 0.0, 0.0]], "atoms_ang": ["Ti 0.000 0.000 0.000", "Ti 2.181 2.337 2.423", "O 0.638 1.419 1.466", "O 0.899 3.255 3.379", "O 2.820 0.918 3.889", "O 1.543 3.756 0.957"]}}, "gaps_there_on_HSE06's_mesh_eV": {"HSE06": 2.72, "r2SCAN": 1.68}, "run_times": ["r²SCAN relaxation of the crystal, in VASP (6 atoms): 274 s on 16 vCPUs (AMD EPYC).", "r²SCAN relaxations along the path, in VASP, 2 runs (6 atoms): 521 to 1,244 s each on 16 vCPUs (AMD EPYC).", "HSE06 single point at the peak, in VASP (6 atoms): 679 s on 32 vCPUs (AMD EPYC).", "r²SCAN single point at the peak, in VASP (6 atoms): 36 s on 16 vCPUs (AMD EPYC).", "r²SCAN phonons and stiffness of the unstrained crystal, in VASP (24 atoms): 652 s on 32 vCPUs (AMD EPYC).", "r²SCAN phonons and stiffness of the strained crystal, in VASP, 6 runs (36 atoms): 1,807 to 2,373 s each on 32 vCPUs (AMD EPYC).", "PBEsol relaxation of the crystal, in VASP (6 atoms): 53 s on 16 vCPUs (AMD EPYC).", "PBEsol relaxations along the path, in VASP (6 atoms): 690 s on 16 vCPUs (Intel Xeon).", "RPBE relaxation of the crystal, in VASP (6 atoms): 63 s on 16 vCPUs (AMD EPYC).", "RPBE relaxations along the path, in VASP (6 atoms): 676 s on 16 vCPUs (AMD EPYC)."]}